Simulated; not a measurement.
{"material": "P4/mmm CoPt(100) on Fm-3m ZrO₂(110)", "family": "metals on semiconductors and insulators", "design": {"substrate": "ZrO2 Fm-3m", "film": "CoPt", "fit": 1}, "method": "One abrupt interface between two stoichiometric slabs in vacuum, at 0 K, with the film strained to the substrate. Indices are on the axes of each space group's standard setting. Each crystal was relaxed beforehand in r²SCAN+rVV10 in VASP. The learned potential PET-MAD ranked its faces and endings, and with D3 chose the arrangement, and but for magnetic metals and some other magnets set the film's thinning and inner displacements and each slab's far face, which DFT holds as they are. r²SCAN+rVV10 in our DFT code (PAW, 480 eV, dipole correction) relaxed up to 6 Å on each side of the interface, and the same atoms of each slab alone, for up to three pairs of endings. The values are those of the pair with the highest work of separation less the cost of its two cuts, which is the potential's less what the bare slabs gain in DFT. Band edges are those of the unstrained bulk crystals in HSE06, plus any spin–orbit shift from r²SCAN in VASP, lined up by the atoms' potentials in each slab's middle, and followed to the interface along any field there.", "check_against_measurements": {"summary": "The barriers were compared with published measurements on 249 pairs, whatever face was measured and with a pair's two barriers related by its measured gap, and were 0.45 eV off for electrons and 0.53 for holes (root mean square), with the largest misses on wide gaps. Their differences between two substrates under one metal beat predicting none, though for electrons only narrowly without the gaps of over 5 eV, but those between two metals on one substrate didn't: they were 0.44 eV off against 0.38, though 70% of those measured at 0.2 eV or more had the right sign. The works were compared with those of 62 pairs, mostly from liquid drops on ceramics or glass and then raised by 28% (the median by which the solid metals' calculated surface energies exceed their liquids' measured surface tensions), and were 0.76 J/m² too high on average, most of all on nitrides, SiC and diamond, and their differences were worse than predicting none (1.04 against 0.54 J/m²). The dipole is unchecked. Where two metals' barriers were calculated to differ by 0.65 eV or more, the measured difference was typically a third of that, so a ranking of metals is the calculation's, and may not hold in real contacts. The 25 electron barriers that were calculated at 0.6 eV or less, with 1.5 eV or more for holes, were 0.5 eV too low on average. About a fifth of the library was added after this comparison: most of its magnets, ordered alloys and semimetals, every crystal of over 24 atoms, and those with Pr, Nd or a noble gas. Eleven electron barriers with those metals, seven of them Cr's, were then 0.77 eV off, or 0.43 without Cr on BN, which was 2.2 eV too low. Three more were stopped unfinished.", "properties": {"electron barrier": {"bar": "missed, with an error in a change of substrate of 0.63 eV, against a bar of 0.40 and 1.31 for predicting no change", "least_change_taken_as_resolved": "0.65 eV"}, "hole barrier": {"bar": "missed, with an error in a change of substrate of 0.80 eV, against a bar of 0.40 and 1.71 for predicting no change", "least_change_taken_as_resolved": "0.8 eV"}}, "failed": {"a barrier's change between two metals on one substrate": "an error of 0.44 eV, against a bar of 0.40 and 0.38 for predicting no change", "work of separation": "an error in a change of 1.04 J/m², against a bar of 0.45 and 0.54 for predicting no change"}}, "known_limit": "Against measurements of liquid metals on crystals with a gap, this method's works of separation did worse than predicting no change. They are those of ideal, clean faces, and can be many times the measured ones, above all on diamond, SiC and nitrides. Our DFT code often warns that a k-mesh, which is shifted off Γ, lacks the crystal's symmetry. For 107 bulk crystals with that warning, the HSE06 gaps were within 0.1 eV of VASP's. Its effect on the slabs is untested.", "warnings": ["Nothing tests how far the two crystals would react in time, or whether this interface could be grown. Other faces, endings or oxygen contents can give very different values."], "substrate": {"formula": "ZrO2", "space_group": "Fm-3m", "lattice_lengths_A": [5.081, 5.081, 5.081], "face": "(110)", "cells_in_the_ending": 1, "outer_planes_before_relaxing": "ZrO₂, ZrO₂ at 1.8 Å", "on_the_relaxed_bare_face": "each element's outermost atom lies at a depth of 0.0 Å for O and 0.3 Å for Zr", "hse06_gap_eV": 5.0, "r2scan_rvv10_gap_without_spin_orbit_coupling_eV": 3.89, "spin_orbit_coupling_included": true, "bare_ionisation_energy_eV": 6.53, "bare_electron_affinity_eV": 1.53}, "film": {"formula": "CoPt", "space_group": "P4/mmm", "lattice_lengths_A": [2.672, 2.672, 3.711], "face": "(100)", "cells_in_the_ending": 1, "outer_planes_before_relaxing": "Co, Pt at 1.3 Å, Co at 2.7 Å", "on_the_relaxed_bare_face": "each element's outermost atom lies at a depth of 0.0 Å for Co and 1.2 Å for Pt", "note": "The lattice lengths are the unstrained crystal's, and the bare levels the strained film's.", "bare_work_function_eV": 4.34}, "fit": "2 cells of CoPt(100) on 1 of ZrO₂(110), with [001] along [1-10], in 18.3 Å² and 53 atoms; the film is strained by −3.2% and −4.9% in the plane and +4.5% along its normal", "values": {"electron_barrier_eV": 1.5, "hole_barrier_eV": 3.5, "work_of_separation_J_per_m2": 2.26, "shortest_distance_across_A": 1.93, "interface_dipole_eV": 1.31}, "standard_errors": {}, "definitions": {"electron_barrier_eV": "The substrate's conduction edge less the Fermi level.", "hole_barrier_eV": "The Fermi level less the substrate's valence edge.", "work_of_separation_J_per_m2": "The energy to part the interface into two relaxed slabs, with the film still strained.", "shortest_distance_across_A": "The shortest distance between an atom of the substrate and one of the film.", "interface_dipole_eV": "How far joining raises the film's levels against the substrate's, from where a common vacuum level puts them."}, "search": ["the learned potential PET-MAD, with D3's dispersion, relaxed 32 placings of 2 pairs of endings, and has a work of separation of 2.90 J/m² for this one", "ZrO₂ ends, before relaxing and in one cell of its face, in ZrO₂, ZrO₂ at 1.8 Å", "CoPt ends, before relaxing and in one cell of its face, in Co, Pt at 1.3 Å, Co at 2.7 Å", "CoPt's (100) is (110) on the fcc-like axes that are often used for it", "the potential has no spin, and was given Ni in place of Co", "in the search, ferromagnetic CoPt kept its bulk's structure throughout"], "other_endings": ["in the same DFT with CoPt ending in Pt, Co at 1.3 Å, Pt at 2.7 Å, which ranks 0.48 J/m² behind: electron barrier 1.39 eV, hole barrier 3.61 eV, dipole +2.05 eV and work of separation 1.90 J/m², with a bare work function of 4.97 eV for CoPt and Pt–O nearest across (its joined cell's furthest atom, of Pt, moved 0.18 Å)"], "bonding": "shortest distance across 1.93 Å (Co–O, the film's atom first); contacts within 1.17 times their covalent radii and 0.7 Å of both atoms' shortest: Co–O 11.0 per nm² at 1.93–1.94 Å, Pt–Zr 5.5 per nm² at 3.28 Å", "structure": {"cell_A": [[3.593, 0.0, 0.0], [0.0, 5.081, 0.0], [0.0, 0.0, 46.08]], "symbols": "Zr O O Zr O O Zr O O Zr O O Zr O O Zr O O Zr O O Zr O O Zr O O Zr O O Zr O O Pt Co Pt Co Pt Co Pt Co Pt Co Pt Co Pt Co Pt Co Pt Co Pt Co", "substrate_atoms": 33, "positions_from_the_learned_potential_A": [[0.0, 5.08, 7.11], [1.8, 1.23, 6.85], [1.8, 3.86, 6.85], [1.8, 2.54, 8.5], [0.0, 3.8, 8.68], [0.0, 1.27, 8.68], [3.59, 0.0, 10.55], [1.8, 1.27, 10.48], [1.8, 3.82, 10.48], [1.8, 2.54, 12.27], [0.0, 3.81, 12.27], [0.0, 1.27, 12.27], [0.0, 0.0, 14.06], [1.8, 1.27, 14.06], [1.8, 3.81, 14.06], [1.8, 2.54, 15.86], [0.0, 3.81, 15.86], [0.0, 1.27, 15.86], [0.0, 0.0, 17.66], [1.8, 1.27, 17.66], [1.8, 3.81, 17.66], [1.8, 2.54, 19.45], [0.0, 3.81, 19.45], [0.0, 1.27, 19.45], [3.59, 0.01, 21.2], [1.8, 1.32, 21.25], [1.8, 3.86, 21.26], [1.8, 2.54, 23.07], [0.0, 3.77, 23.04], [0.0, 1.24, 23.03], [3.59, 5.08, 24.74], [1.79, 1.28, 24.82], [1.8, 3.86, 24.82], [0.0, 0.03, 39.23], [1.8, 3.85, 37.84], [0.0, 0.03, 36.44], [1.8, 3.85, 35.05], [0.0, 0.03, 33.65], [1.8, 3.85, 32.25], [0.0, 0.03, 30.86], [1.8, 3.85, 29.46], [0.0, 0.03, 28.07], [1.8, 3.85, 26.67], [0.0, 2.58, 39.23], [1.8, 1.3, 37.84], [0.0, 2.58, 36.44], [1.8, 1.3, 35.05], [0.0, 2.58, 33.65], [1.8, 1.3, 32.25], [0.0, 2.58, 30.86], [1.8, 1.3, 29.46], [0.0, 2.58, 28.07], [1.8, 1.3, 26.67]], "relaxed_positions_A": [[0.0, 5.08, 7.11], [1.8, 1.23, 6.85], [1.8, 3.86, 6.85], [1.8, 2.54, 8.5], [0.0, 3.8, 8.68], [0.0, 1.27, 8.68], [3.59, 0.0, 10.55], [1.8, 1.27, 10.48], [1.8, 3.82, 10.48], [1.8, 2.54, 12.27], [0.0, 3.81, 12.27], [0.0, 1.27, 12.27], [0.0, 0.0, 14.06], [1.8, 1.27, 14.06], [1.8, 3.81, 14.06], [1.8, 2.54, 15.86], [0.0, 3.81, 15.86], [0.0, 1.27, 15.86], [0.0, 0.0, 17.66], [1.8, 1.27, 17.66], [1.8, 3.81, 17.66], [1.8, 2.54, 19.45], [0.0, 3.81, 19.45], [0.0, 1.27, 19.45], [3.59, 0.01, 21.22], [1.8, 1.34, 21.25], [1.8, 3.88, 21.25], [1.8, 2.54, 23.09], [0.0, 3.76, 23.04], [0.0, 1.23, 23.03], [3.59, 5.07, 24.74], [1.8, 1.29, 24.83], [1.8, 3.86, 24.82], [0.0, 0.03, 39.19], [1.8, 3.84, 37.8], [0.0, 0.03, 36.4], [1.8, 3.84, 35.01], [0.0, 0.03, 33.61], [1.8, 3.84, 32.22], [0.0, 0.03, 30.82], [1.8, 3.84, 29.48], [0.0, 0.04, 28.02], [1.8, 3.84, 26.77], [0.0, 2.57, 39.19], [1.8, 1.3, 37.8], [0.0, 2.57, 36.4], [1.8, 1.3, 35.01], [0.0, 2.57, 33.61], [1.8, 1.3, 32.22], [0.0, 2.57, 30.87], [1.8, 1.31, 29.48], [0.0, 2.58, 28.1], [1.8, 1.31, 26.76]], "largest_force_eV_per_A": 0.07}, "run_times": ["structure search with the learned potential PET-MAD and D3 (53 atoms): 146 s on 16 vCPUs (AMD EPYC).", "r²SCAN+rVV10 potentials and edges of a bulk crystal in our DFT code (3 atoms): 3 s on 16 vCPUs (AMD EPYC).", "HSE06 band edges of a bulk crystal in our DFT code (3 atoms): 7 s on 16 vCPUs (Intel Xeon).", "r²SCAN+rVV10 relaxation of a slab in our DFT code, 3 runs (33 to 53 atoms): 53 to 726 s each on 16 vCPUs (AMD EPYC, Intel Xeon).", "r²SCAN+rVV10 single point of a slab in our DFT code, 5 runs (20 to 53 atoms): 28 to 469 s each on 16 vCPUs (AMD EPYC, Intel Xeon).", "r²SCAN+rVV10 relaxation of a slab in our DFT code, 2 runs (20 atoms): 120 to 191 s each on 16 vCPUs (AMD EPYC)."]}